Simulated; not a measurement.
{"property": "how strain changes a point defect's energies", "host": "wurtzite AlN", "formula": "AlN", "defect": "Hf on a site of Al paired with a vacancy of N", "symbol": "Hf_Al–v_N", "method": "Plane-wave PAW DFT, in a supercell of 300 sites with one k-point at Γ, Gaussian smearing of 0.01 eV and no symmetry, at 0 K and without vibrations, dispersion or spin–orbit coupling. Each charge starts from its own lowest site, structure and spin, which a search of many sites, rebonded shapes and random moves had found in r²SCAN and HSE06, without strain and with an older build. HSE06 relaxed the atoms to 0.005 eV/Å without strain, and to 0.01 at each strain of the series. DD-r²SCAN and r²SCAN each moved the atoms again, without strain. Each method has its own lattice and elastic constants, and its cutoff's middle is 510 eV in HSE06, 570 eV in DD-r²SCAN and 570 eV in r²SCAN. DD-r²SCAN is a dielectric-dependent global hybrid on r²SCAN, whose 23.6% of exact exchange is the inverse of r²SCAN's optical permittivity. G₀W₀ gives only the slope of the host's gap, on r²SCAN's orbitals and lattice and among 6×6×2 k-points, and warned that its gap or screening isn't converged. Each relaxed cell was searched for lower electronic states, with an open shell's net spin held. A strained one starts from the unstrained structure and magnetic order, so another form may come lower under strain. Dipoles come from the stress less the perfect supercell's, averaged over the defect's own symmetry. Charged formation energies have Kumagai and Oba's correction, with r²SCAN's static permittivity and its slope in the strain. Their dipoles take the band edge's own slope, in place of the program's estimated offset.", "known_error": "Against measurements, and as a share of their mean size, HSE06 missed the volumes of 12 dopants in Si, Ge, GaAs and diamond by 20% on average, the pressure shifts of 16 levels in Si, Ge, GaAs and InP by 19%, and the traceless dipoles of 6 defects in Si and diamond by 26%, with every clear sign right. Most of those levels' shifts are largely the band's own. No other host was checked, and so no oxide or nitride.", "definitions": "Strain and stress are positive in tension. The conventional cell's a lies along x and its b in the plane of x and y, and tensors are listed as xx, yy, zz, yz, xz and xy. The elastic dipole is minus the formation energy's slope in the strain, with the atoms' chemical potentials fixed. The relaxation volume is that energy's slope in the pressure, where 1 Å³ is 6.24 meV/GPa. It's the crystal's change of volume at a fixed number of sites. An atom's listed neighbours are only its nearest, and may leave out bonds that are over about a tenth longer. So these volumes and the series leave out the new site that a vacancy's atom may take elsewhere, which its formation volume and enthalpy would include. A charged defect's values depend on where its electrons go, and have the Fermi level tied to the valence band's top unless they name the conduction band. Where a strain splits either edge, dipoles and slopes take its mean, while the series takes the highest valence state and the lowest conduction one. Under biaxial strain the crystal is a film on the named plane with a free face, and under uniaxial stress a bar along the named direction with free sides, both by linear elasticity. Slopes are for the printed orientation under each equivalent plane or direction. The series takes at each sign the one that lowers the energy most, as if the defect could turn. Each charge is oriented and turned by itself, so the difference of two charges' printed slopes needn't be a level's. The values hold only for the printed form and its copies under the host's symmetry. Any form on an unlike site or along an unlike bond (basal instead of along c, or the reverse) wasn't strained, though it can lie close in energy and have slopes of the other sign.", "notes": ["By the search it can also take the charge -2, +2 and +3, at which it wasn't strained."], "host_crystal": {"space_group": "P6_3mc", "a_b_c_Å": {"HSE06": [3.105, 3.105, 4.968], "DD-r²SCAN": [3.094, 3.094, 4.951], "r²SCAN": [3.107, 3.107, 4.979]}, "volume_per_atom_Å3": {"HSE06": 10.37, "DD-r²SCAN": 10.26, "r²SCAN": 10.41}, "bulk_modulus_GPa": {"HSE06": 212, "DD-r²SCAN": 220, "r²SCAN": 210}, "elastic_constants_in_HSE06_GPa": {"C11": 406, "C12": 140, "C13": 110, "C33": 381, "C44": 123, "C66": 133}, "band_gap_eV": {"HSE06": 5.62, "DD-r²SCAN": 6.79, "r²SCAN": 4.91}, "gap_under_pressure_meV_per_GPa": {"HSE06": 43.7, "DD-r²SCAN": 43.8, "r²SCAN": 42.1, "G₀W₀": 47.5}, "dipole_to_add_per_unit_charge_for_the_conduction_band_in_HSE06_eV": [12.2, 12.2, 4.4, 0.0, 0.0, 0.0]}, "states": [{"charge": 1, "net_spin_μB": 1, "structure_in_HSE06": {"point_group_within_0.04_Å": "m", "in_words": "One Hf has 3 N at 2.04 to 2.05 Å, and lies 0.17 Å from a site of Al, which in the perfect crystal has 4 neighbours at a mean 1.89 Å. A site of N, which in the perfect crystal has 4 neighbours at a mean 1.89 Å, is empty, with 1 Hf at 1.72 Å and 3 Al at 1.93 to 1.94 Å from its middle. The largest moments, in μB, are 0.36 on Hf, 0.12 on Al and 0.12 on Al.", "nearest_atoms_Å": ["Hf 0.00 -0.82 0.25", "Al -1.62 1.71 0.31", "Al 1.62 1.71 0.31", "Al 0.00 0.89 -2.18", "N 0.00 -0.96 2.28", "N -1.65 -1.92 -0.28", "N 1.65 -1.92 -0.28"]}, "elastic_dipole_eV": {"HSE06": [9.8, 3.3, 8.0, -1.3, 0.0, 0.0], "DD-r²SCAN": [10.4, 3.5, 8.4, -1.3, 0.0, 0.0], "r²SCAN": [9.7, 3.1, 8.3, -1.3, 0.0, 0.0]}, "relaxation_volume_Å3": {"HSE06": 5.4, "DD-r²SCAN": 5.4, "r²SCAN": 5.4}, "relaxation_volume_with_the_Fermi_level_at_the_conduction_band_Å3": {"HSE06": 12.4, "DD-r²SCAN": 12.5, "r²SCAN": 12.2}, "slopes_of_the_formation_energy": {"meV_per_%_of_biaxial_strain": {"(0 0 1)": {"HSE06": -85, "DD-r²SCAN": -92, "r²SCAN": -82}}, "meV_per_%_of_strain_under_uniaxial_stress": {"[1 0 0]": {"HSE06": -72, "DD-r²SCAN": -77, "r²SCAN": -72}, "[1 1 0], [0 1 0]": {"HSE06": -9, "DD-r²SCAN": -10, "r²SCAN": -8}}}}, {"charge": 0, "net_spin_μB": 2, "structure_in_HSE06": {"point_group_within_0.04_Å": "m", "in_words": "One Hf has 3 N at 2.08 to 2.12 Å and 3 Al at 2.84 to 2.91 Å, and lies 0.25 Å from a site of Al, which in the perfect crystal has 4 neighbours at a mean 1.89 Å. A site of N, which in the perfect crystal has 4 neighbours at a mean 1.89 Å, is empty, with 1 Hf at 1.66 Å and 3 Al at 1.87 to 1.90 Å from its middle. The largest moments, in μB, are 0.72 on Hf, 0.18 on Al, 0.18 on Al and 0.18 on Al.", "nearest_atoms_Å": ["Hf 0.69 0.40 0.21", "Al -2.21 0.51 0.38", "Al -0.66 -2.17 0.38", "Al -0.71 -0.41 -2.12", "N 2.51 -0.48 -0.26", "N 0.84 2.42 -0.26", "N 0.86 0.49 2.32"]}, "Bader_charges_and_volumes_in_HSE06": "Hf +1.66 e and 14.6 Å³", "elastic_dipole_eV": {"HSE06": [7.4, 10.4, 5.8, -0.8, -1.4, -2.6], "DD-r²SCAN": [7.9, 11.0, 5.8, -0.9, -1.5, -2.8], "r²SCAN": [7.1, 10.1, 5.5, -0.8, -1.4, -2.6]}, "relaxation_volume_Å3": {"HSE06": 5.8, "DD-r²SCAN": 5.9, "r²SCAN": 5.7}, "slopes_of_the_formation_energy": {"meV_per_%_of_biaxial_strain": {"(0 0 1)": {"HSE06": -145, "DD-r²SCAN": -156, "r²SCAN": -142}}, "meV_per_%_of_strain_under_uniaxial_stress": {"[1 0 0], [1 1 0]": {"HSE06": -32, "DD-r²SCAN": -35, "r²SCAN": -32}, "[0 1 0]": {"HSE06": -90, "DD-r²SCAN": -97, "r²SCAN": -89}}}}, {"charge": -1, "net_spin_μB": 1, "structure_in_HSE06": {"point_group_within_0.04_Å": "m", "in_words": "One Hf has 3 N at 2.09 to 2.17 Å, 3 Al at 2.76 to 2.83 Å and 1 Al at 3.03 Å, and lies 0.29 Å from a site of Al, which in the perfect crystal has 4 neighbours at a mean 1.89 Å. A site of N, which in the perfect crystal has 4 neighbours at a mean 1.89 Å, is empty, with 1 Hf at 1.62 Å and 3 Al at 1.80 to 1.89 Å from its middle. The largest moments, in μB, are 0.36 on Hf, 0.12 on Al and 0.11 on Al.", "nearest_atoms_Å": ["Hf -0.68 0.39 0.20", "Al 2.14 0.47 0.43", "Al 0.66 -2.09 0.46", "Al 0.67 -0.37 -2.08", "N -2.53 -0.48 -0.25", "N -0.85 2.43 -0.25", "N -0.88 0.51 2.36", "Al 0.71 -0.41 2.77"]}, "Bader_charges_and_volumes_in_HSE06": "Hf +1.49 e and 14.8 Å³", "elastic_dipole_eV": {"HSE06": [11.3, 14.0, 4.0, -1.7, 2.9, 2.3], "DD-r²SCAN": [11.9, 14.9, 3.9, -1.7, 3.0, 2.6], "r²SCAN": [11.0, 13.7, 3.3, -1.7, 2.9, 2.4]}, "relaxation_volume_Å3": {"HSE06": 7.1, "DD-r²SCAN": 7.1, "r²SCAN": 6.8}, "relaxation_volume_with_the_Fermi_level_at_the_conduction_band_Å3": {"HSE06": 0.1, "DD-r²SCAN": 0.1, "r²SCAN": 0.1}, "slopes_of_the_formation_energy": {"meV_per_%_of_biaxial_strain": {"(0 0 1)": {"HSE06": -229, "DD-r²SCAN": -246, "r²SCAN": -229}}, "meV_per_%_of_strain_under_uniaxial_stress": {"[1 0 0], [0 1 0]": {"HSE06": -64, "DD-r²SCAN": -69, "r²SCAN": -64}, "[1 1 0]": {"HSE06": -116, "DD-r²SCAN": -126, "r²SCAN": -117}}}}], "levels": [{"transition": "(+1/0)", "above_the_valence_band_eV": {"HSE06": 3.36, "DD-r²SCAN": 3.82, "r²SCAN": 2.76}, "growth_of_its_distance_from_the_valence_band_meV_per_GPa": {"HSE06": 3, "DD-r²SCAN": 3, "r²SCAN": 2}, "growth_of_its_distance_from_the_conduction_band_meV_per_GPa": {"HSE06": 41, "DD-r²SCAN": 41, "r²SCAN": 40}}, {"transition": "(0/-1)", "above_the_valence_band_eV": {"HSE06": 4.28, "DD-r²SCAN": 4.9, "r²SCAN": 3.75}, "growth_of_its_distance_from_the_valence_band_meV_per_GPa": {"HSE06": 8, "DD-r²SCAN": 8, "r²SCAN": 7}, "growth_of_its_distance_from_the_conduction_band_meV_per_GPa": {"HSE06": 36, "DD-r²SCAN": 36, "r²SCAN": 35}}], "agreement_of_the_methods": "Each of the defect's volumes and slopes has 3 methods. Of the 16 that aren't close to zero, they agree on every sign, and their range is a median 7% of the largest size. They agree on the order of the charges' volumes.", "series_in_HSE06": {"hydrostatic_pressure": {"volume_change_%": [-1.5, 0.0, 1.5], "pressure_GPa": [3.27, 0.0, -3.08], "band_gap_eV": [5.761, 5.623, 5.485], "charge_+1": {"change_in_formation_energy_meV": [105, 0, -108], "the_same_at_the_conduction_band_meV": [243, 0, -246], "mean_distance_from_Hf_to_its_3_nearest_N_Å": [2.04, 2.047, 2.054], "mean_distance_from_an_empty_site_of_N_to_its_neighbours_Å": [1.861, 1.879, 1.897]}, "charge_0": {"change_in_formation_energy_meV": [114, 0, -118], "mean_distance_from_Hf_to_its_3_nearest_N_Å": [2.083, 2.09, 2.097], "mean_distance_from_an_empty_site_of_N_to_its_neighbours_Å": [1.81, 1.825, 1.841]}, "charge_-1": {"change_in_formation_energy_meV": [138, 0, -143], "mean_distance_from_Hf_to_its_3_nearest_N_Å": [2.114, 2.122, 2.129], "mean_distance_from_an_empty_site_of_N_to_its_neighbours_Å": [1.768, 1.782, 1.796]}, "(+1/0)_above_the_valence_band_eV": [3.366, 3.357, 3.348], "(0/-1)_above_the_valence_band_eV": [4.3, 4.276, 4.251]}, "biaxial_strain_on_(0 0 1)": {"strain_%": [-2.0, -1.0, 0.0, 1.0, 2.0], "stress_GPa": [-10.51, -5.05, 0.0, 4.65, 8.92], "volume_change_per_unit_strain": 1.42, "band_gap_eV": [6.014, 5.84, 5.623, 5.405, 5.189], "rise_of_the_valence_top_beyond_its_mean_slope_meV": [28, -2, 0, -4, -15], "charge_+1": {"change_in_formation_energy_meV": [170, 76, 0, -95, -208], "the_same_at_the_conduction_band_meV": [562, 293, 0, -313, -642], "mean_distance_from_Hf_to_its_3_nearest_N_Å": [2.033, 2.04, 2.047, 2.054, 2.062], "mean_distance_from_an_empty_site_of_N_to_its_neighbours_Å": [1.851, 1.865, 1.879, 1.895, 1.91]}, "charge_0": {"change_in_formation_energy_meV": [262, 138, 0, -151, -312], "mean_distance_from_Hf_to_its_3_nearest_N_Å": [2.069, 2.079, 2.09, 2.101, 2.112], "mean_distance_from_an_empty_site_of_N_to_its_neighbours_Å": [1.801, 1.813, 1.825, 1.839, 1.854]}, "charge_-1": {"change_in_formation_energy_meV": [393, 222, 0, -245, -532], "mean_distance_from_Hf_to_its_3_nearest_N_Å": [2.097, 2.109, 2.122, 2.131, 2.142], "mean_distance_from_an_empty_site_of_N_to_its_neighbours_Å": [1.762, 1.771, 1.782, 1.794, 1.8]}, "(+1/0)_above_the_valence_band_eV": [3.449, 3.419, 3.357, 3.301, 3.253], "(0/-1)_above_the_valence_band_eV": [4.407, 4.36, 4.276, 4.183, 4.056]}, "uniaxial_stress_along_[1 0 0]_unless_another_is_named": {"strain_%": [-1.0, 0.0, 1.0], "stress_GPa": [-3.53, 0.0, 3.35], "volume_change_per_unit_strain": 0.51, "band_gap_eV": [5.698, 5.623, 5.544], "charge_+1": {"direction": ["[1 1 0]", null, "[1 0 0]"], "change_in_formation_energy_meV": [6, 0, -76], "the_same_at_the_conduction_band_meV": [82, 0, -154], "mean_distance_from_Hf_to_its_3_nearest_N_Å": [2.045, 2.047, 2.05], "mean_distance_from_an_empty_site_of_N_to_its_neighbours_Å": [1.875, 1.879, 1.887]}, "charge_0": {"direction": ["[1 0 0]", null, "[0 1 0]"], "change_in_formation_energy_meV": [30, 0, -94], "mean_distance_from_Hf_to_its_3_nearest_N_Å": [2.087, 2.09, 2.095], "mean_distance_from_an_empty_site_of_N_to_its_neighbours_Å": [1.822, 1.825, 1.833]}, "charge_-1": {"direction": ["[1 0 0]", null, "[1 1 0]"], "change_in_formation_energy_meV": [61, 0, -130], "mean_distance_from_Hf_to_its_3_nearest_N_Å": [2.117, 2.122, 2.124], "mean_distance_from_an_empty_site_of_N_to_its_neighbours_Å": [1.78, 1.782, 1.789]}, "(+1/0)_above_the_valence_band_eV": [3.38, 3.357, 3.339], "(0/-1)_above_the_valence_band_eV": [4.308, 4.276, 4.24]}}, "run_times": ["HSE06 relaxation and search for lower states of the perfect supercell, in the DFT code (300 atoms): 30 s on one H100.", "HSE06 relaxation and search for lower states, in the DFT code, 3 runs (299 atoms): 32 to 54 s each on one H100.", "HSE06 relaxations and searches for lower states under strain of the perfect supercell, in the DFT code, 5 runs (300 atoms): 50 to 97 s each on one H200.", "HSE06 relaxations and searches for lower states under strain, in the DFT code, 3 runs (299 atoms): 189 to 293 s each on one H100.", "DD-r²SCAN relaxation and search for lower states of the perfect supercell, in the DFT code (300 atoms): 43 s on one H200.", "DD-r²SCAN relaxation and search for lower states, in the DFT code, 3 runs (299 atoms): 46 to 65 s each on one H100.", "r²SCAN relaxation and search for lower states of the perfect supercell, in the DFT code (300 atoms): 66 s on 16 vCPUs (AMD EPYC).", "r²SCAN relaxation and search for lower states, in the DFT code, 3 runs (299 atoms): 218 to 316 s each on 16 vCPUs (AMD EPYC 9755, Intel Xeon)."]}